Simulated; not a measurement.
{"material": "Pmn2₁ Te₂SO₇(110) on Pbcm PbO(100)", "family": "junctions of semiconductors and insulators", "design": {"substrate": "PbO", "film": "Te2SO7", "fit": 1}, "method": "One abrupt interface between two stoichiometric slabs in vacuum, at 0 K, with the film strained to the substrate. Indices are on the axes of each space group's standard setting. Each crystal was relaxed beforehand in r²SCAN+rVV10 in VASP. The learned potential PET-MAD ranked its faces and endings, and with D3 chose the arrangement, and but for magnetic metals and some other magnets set the film's thinning and inner displacements and each slab's far face, which DFT holds as they are. r²SCAN+rVV10 in our DFT code (PAW, 480 eV, dipole correction) relaxed up to 6 Å on each side of the interface, and the same atoms of each slab alone, for up to three pairs of endings. The values are those of the pair with the highest work of separation less the cost of its two cuts, which is the potential's less what the bare slabs gain in DFT. Band edges are those of the unstrained bulk crystals in HSE06, plus any spin–orbit shift from r²SCAN in VASP, lined up by the atoms' potentials in each slab's middle, and followed to the interface along any field there.", "check_against_measurements": {"summary": "The valence offsets were compared with published measurements on 103 pairs, whatever face was measured, and the conduction offsets on 40, many of them derived from measured gaps. They were 0.91 and 0.93 eV off (root mean square). Half of the valence offsets were within 0.38 eV, but 19 missed by over 1 eV, and the worst by 3.9 eV. Sorted afterwards, those with a face that is said to be made neutral by a partly filled plane, or with a warning of a field, did no better than predicting no change, and those with a gap of over 6 eV were about 1.2 eV off. The work and the dipole are unchecked. About a fifth of the library was added after this comparison: most of its magnets, ordered alloys and semimetals, every crystal of over 24 atoms, and those with Pr, Nd or a noble gas.", "properties": {"valence offset": {"bar": "missed, with a mean error in a change of 0.92 eV, against a bar of 0.35 and 1.76 for predicting no change", "least_change_taken_as_resolved": "0.95 eV"}, "conduction offset": {"bar": "missed, with a mean error in a change of 0.70 eV, against a bar of 0.35 and 1.42 for predicting no change", "least_change_taken_as_resolved": "0.95 eV"}}}, "warnings": ["Nothing tests how far the two crystals would react in time, or whether this interface could be grown. Other faces, endings or oxygen contents can give very different values."], "substrate": {"formula": "PbO", "space_group": "Pbcm", "lattice_lengths_A": [5.915, 5.502, 4.724], "face": "(100)", "cells_in_the_ending": 1, "outer_planes_before_relaxing": "Pb₂, O₂ at 0.6 Å, O₂ at 2.2 Å, Pb₂ at 2.7 Å", "on_the_relaxed_bare_face": "each element's outermost atom lies at a depth of 0.0 Å for Pb and 0.6 Å for O", "hse06_gap_eV": 2.9, "r2scan_rvv10_gap_without_spin_orbit_coupling_eV": 2.45, "spin_orbit_coupling_included": true, "bare_ionisation_energy_eV": 5.45, "bare_electron_affinity_eV": 2.55}, "film": {"formula": "Te2SO7", "space_group": "Pmn2_1", "lattice_lengths_A": [8.824, 6.931, 4.598], "face": "(110)", "cells_in_the_ending": 1, "outer_planes_before_relaxing": "O₂, O at 0.5 Å, TeS at 1.0 Å, TeO₂ at 1.6 Å", "on_the_relaxed_bare_face": "each element's outermost atom lies at a depth of 0.0 Å for O, 0.9 Å for Te and 1.4 Å for S", "note": "The lattice lengths are the unstrained crystal's, and the bare levels the strained film's.", "hse06_gap_eV": 4.83, "r2scan_rvv10_gap_without_spin_orbit_coupling_eV": 4.11, "spin_orbit_coupling_included": true, "bare_ionisation_energy_eV": 8.34, "bare_electron_affinity_eV": 3.52}, "fit": "1 cell of Te₂SO₇(110) on 2 of PbO(100), with [001] along [001], in 52.0 Å² and 144 atoms; the film is strained by +2.7% and −1.9% in the plane and −0.2% along its normal", "values": {"valence_offset_eV": -2.15, "conduction_offset_eV": -0.22, "work_of_separation_J_per_m2": 0.3, "shortest_distance_across_A": 3.05, "interface_dipole_eV": 0.75, "alignment": "staggered (type II), with the lower conduction edge in Te₂SO₇ and the higher valence edge in PbO"}, "standard_errors": {}, "definitions": {"valence_offset_eV": "The film's valence edge less the substrate's.", "conduction_offset_eV": "The film's conduction edge less the substrate's.", "work_of_separation_J_per_m2": "The energy to part the interface into two relaxed slabs, with the film still strained.", "shortest_distance_across_A": "The shortest distance between an atom of the substrate and one of the film.", "interface_dipole_eV": "How far joining raises the film's levels against the substrate's, from where a common vacuum level puts them."}, "search": ["the learned potential PET-MAD, with D3's dispersion, relaxed 32 placings, and has a work of separation of 0.40 J/m² for this one", "PbO ends, before relaxing and in one cell of its face, in Pb₂, O₂ at 0.6 Å, O₂ at 2.2 Å, Pb₂ at 2.7 Å", "Te₂SO₇ ends, before relaxing and in one cell of its face, in O₂, O at 0.5 Å, TeS at 1.0 Å, TeO₂ at 1.6 Å"], "other_endings": [], "bonding": "shortest distance across 3.05 Å (O–O, the film's atom first); contacts within 1.17 times their covalent radii and 0.7 Å of both atoms' shortest: Te–Pb 1.9 per nm² at 3.29 Å", "structure": {"cell_A": [[4.724, 0.0, 0.0], [0.0, 11.004, 0.0], [0.0, 0.0, 57.6]], "symbols": "Pb Pb O O O O Pb Pb Pb Pb O O O O Pb Pb Pb Pb O O O O Pb Pb Pb Pb O O O O Pb Pb Pb Pb O O O O Pb Pb Pb Pb O O O O Pb Pb Pb Pb O O O O Pb Pb Pb Pb O O O O Pb Pb O O O Te S O Te O O O O O O Te O S Te O O O O O O Te S O Te O O O O O O Te O S Te O O O O O O Te S O Te O O O O O O Te O S Te O O O O O O Te S O Te O O O O O O Te O S Te O O O", "substrate_atoms": 64, "positions_from_the_learned_potential_A": [[3.55, 2.79, 6.59], [1.19, 5.42, 6.59], [3.56, 4.98, 7.15], [1.19, 3.23, 7.16], [1.19, 0.49, 8.75], [3.56, 2.22, 8.75], [1.2, 2.67, 9.31], [3.56, 0.04, 9.31], [3.54, 2.81, 12.52], [1.18, 5.44, 12.52], [3.54, 5.0, 13.09], [1.18, 3.25, 13.09], [1.18, 0.5, 14.68], [3.54, 2.25, 14.68], [1.18, 2.69, 15.25], [3.54, 0.06, 15.25], [3.54, 2.81, 18.44], [1.18, 5.44, 18.44], [3.54, 5.0, 19.01], [1.18, 3.25, 19.01], [1.18, 0.5, 20.6], [3.54, 2.25, 20.6], [1.18, 2.69, 21.17], [3.54, 0.06, 21.17], [3.52, 2.76, 24.39], [1.15, 5.42, 24.33], [3.54, 4.97, 24.88], [1.19, 3.25, 24.92], [1.19, 0.51, 26.6], [3.56, 2.24, 26.54], [1.16, 2.72, 27.13], [3.52, 0.06, 27.17], [3.55, 8.29, 6.59], [1.19, 10.92, 6.59], [3.56, 10.48, 7.15], [1.19, 8.73, 7.16], [1.19, 5.99, 8.75], [3.56, 7.73, 8.75], [1.2, 8.17, 9.31], [3.56, 5.54, 9.31], [3.54, 8.31, 12.52], [1.18, 10.95, 12.52], [3.54, 10.5, 13.09], [1.18, 8.76, 13.09], [1.18, 6.01, 14.68], [3.54, 7.75, 14.68], [1.18, 8.2, 15.25], [3.54, 5.56, 15.25], [3.54, 8.31, 18.44], [1.18, 10.95, 18.44], [3.54, 10.5, 19.01], [1.18, 8.76, 19.01], [1.18, 6.01, 20.6], [3.54, 7.75, 20.6], [1.18, 8.2, 21.17], [3.54, 5.56, 21.17], [3.52, 8.31, 24.43], [1.16, 10.94, 24.46], [3.55, 10.49, 25.0], [1.19, 8.77, 24.97], [1.19, 6.0, 26.45], [3.55, 7.72, 26.57], [1.15, 8.15, 27.16], [3.48, 5.51, 27.04], [1.99, 3.53, 50.57], [3.57, 0.96, 51.01], [0.46, 5.39, 50.35], [2.03, 1.07, 50.13], [1.3, 4.4, 49.63], [2.15, 10.18, 49.47], [3.85, 6.97, 49.27], [0.74, 7.99, 49.33], [2.28, 5.13, 48.77], [0.44, 3.56, 48.74], [2.73, 1.71, 48.23], [4.69, 0.28, 48.14], [3.11, 8.21, 47.93], [1.49, 9.24, 47.96], [4.49, 6.07, 47.69], [3.62, 0.83, 47.32], [3.99, 4.34, 46.97], [2.77, 10.76, 46.74], [0.98, 4.31, 46.13], [4.09, 1.7, 46.26], [1.77, 7.84, 45.33], [3.33, 5.35, 45.34], [0.42, 9.75, 44.86], [1.64, 5.31, 44.51], [1.25, 8.68, 44.25], [2.07, 3.53, 43.87], [3.97, 0.31, 43.7], [0.96, 1.13, 43.6], [2.33, 9.29, 43.46], [0.42, 7.83, 43.36], [2.78, 6.0, 42.67], [4.69, 4.54, 42.56], [3.32, 1.7, 42.42], [1.61, 2.51, 42.32], [4.43, 10.3, 42.15], [3.61, 5.15, 41.77], [4.0, 8.52, 41.51], [2.77, 4.08, 41.16], [0.97, 8.47, 40.67], [4.12, 6.01, 40.69], [1.77, 1.03, 39.89], [3.33, 9.55, 39.9], [0.42, 2.95, 39.43], [1.64, 9.51, 39.07], [1.25, 1.88, 38.81], [2.07, 7.73, 38.43], [3.97, 4.51, 38.26], [0.96, 5.32, 38.17], [2.33, 2.48, 38.02], [0.42, 1.03, 37.92], [2.78, 10.2, 37.23], [4.69, 8.74, 37.12], [3.32, 5.9, 36.98], [1.61, 6.71, 36.89], [4.43, 3.49, 36.72], [3.61, 9.34, 36.33], [4.0, 1.71, 36.07], [2.77, 8.28, 35.72], [0.97, 1.67, 35.24], [4.12, 10.2, 35.26], [1.74, 5.34, 34.27], [3.33, 2.72, 34.42], [0.39, 7.29, 33.82], [1.62, 2.69, 33.63], [1.24, 6.23, 33.24], [2.12, 0.98, 32.83], [3.79, 8.83, 32.64], [0.65, 9.9, 32.65], [2.3, 6.8, 32.4], [0.36, 5.34, 32.33], [2.77, 3.49, 31.79], [4.62, 1.93, 31.74], [3.01, 10.01, 31.22], [1.42, 0.08, 31.29], [4.48, 7.88, 31.13], [3.62, 2.65, 30.9], [4.31, 5.99, 30.51], [2.79, 1.66, 30.17], [1.09, 6.11, 29.54], [4.3, 3.53, 29.95]], "relaxed_positions_A": [[3.55, 2.79, 6.59], [1.19, 5.42, 6.59], [3.56, 4.98, 7.15], [1.19, 3.23, 7.16], [1.19, 0.49, 8.75], [3.56, 2.22, 8.75], [1.2, 2.67, 9.31], [3.56, 0.04, 9.31], [3.54, 2.81, 12.52], [1.18, 5.44, 12.52], [3.54, 5.0, 13.09], [1.18, 3.25, 13.09], [1.18, 0.5, 14.68], [3.54, 2.25, 14.68], [1.18, 2.69, 15.25], [3.54, 0.06, 15.25], [3.54, 2.81, 18.44], [1.18, 5.44, 18.44], [3.54, 5.0, 19.01], [1.18, 3.25, 19.01], [1.18, 0.5, 20.6], [3.54, 2.25, 20.6], [1.18, 2.69, 21.17], [3.54, 0.06, 21.17], [3.6, 3.02, 24.38], [1.21, 5.66, 24.31], [3.63, 5.24, 24.92], [1.28, 3.51, 24.92], [1.29, 0.76, 26.57], [3.66, 2.49, 26.52], [1.25, 2.97, 27.11], [3.61, 0.32, 27.14], [3.55, 8.29, 6.59], [1.19, 10.92, 6.59], [3.56, 10.48, 7.15], [1.19, 8.73, 7.16], [1.19, 5.99, 8.75], [3.56, 7.73, 8.75], [1.2, 8.17, 9.31], [3.56, 5.54, 9.31], [3.54, 8.31, 12.52], [1.18, 10.95, 12.52], [3.54, 10.5, 13.09], [1.18, 8.76, 13.09], [1.18, 6.01, 14.68], [3.54, 7.75, 14.68], [1.18, 8.2, 15.25], [3.54, 5.56, 15.25], [3.54, 8.31, 18.44], [1.18, 10.95, 18.44], [3.54, 10.5, 19.01], [1.18, 8.76, 19.01], [1.18, 6.01, 20.6], [3.54, 7.75, 20.6], [1.18, 8.2, 21.17], [3.54, 5.56, 21.17], [3.59, 8.58, 24.4], [1.24, 11.19, 24.42], [3.64, 10.75, 24.98], [1.28, 9.02, 24.99], [1.28, 6.25, 26.45], [3.64, 7.99, 26.55], [1.21, 8.41, 27.14], [3.52, 5.82, 27.02], [1.83, 3.4, 50.31], [3.42, 0.83, 50.75], [0.31, 5.27, 50.08], [1.87, 0.94, 49.87], [1.14, 4.27, 49.37], [2.0, 10.05, 49.21], [3.7, 6.84, 49.01], [0.59, 7.86, 49.06], [2.12, 5.0, 48.51], [0.28, 3.43, 48.48], [2.58, 1.58, 47.97], [4.54, 0.15, 47.88], [2.95, 8.08, 47.67], [1.34, 9.11, 47.7], [4.34, 5.95, 47.43], [3.46, 0.7, 47.06], [3.84, 4.21, 46.71], [2.62, 10.63, 46.48], [0.82, 4.18, 45.87], [3.94, 1.58, 46.0], [1.61, 7.71, 45.07], [3.18, 5.22, 45.08], [0.26, 9.62, 44.6], [1.48, 5.19, 44.25], [1.1, 8.56, 43.99], [1.92, 3.4, 43.61], [3.81, 0.19, 43.44], [0.8, 1.0, 43.34], [2.18, 9.16, 43.2], [0.26, 7.7, 43.1], [2.62, 5.87, 42.41], [4.53, 4.41, 42.3], [3.16, 1.57, 42.16], [1.45, 2.38, 42.06], [4.28, 10.17, 41.89], [3.46, 5.02, 41.51], [3.84, 8.39, 41.25], [2.62, 3.95, 40.9], [0.81, 8.35, 40.41], [3.97, 5.88, 40.43], [1.61, 0.9, 39.63], [3.18, 9.42, 39.64], [0.26, 2.82, 39.17], [1.48, 9.39, 38.81], [1.1, 1.75, 38.55], [1.92, 7.6, 38.17], [3.81, 4.38, 38.0], [0.8, 5.2, 37.91], [2.18, 2.35, 37.76], [0.26, 0.9, 37.66], [2.62, 10.07, 36.97], [4.53, 8.61, 36.86], [3.16, 5.77, 36.72], [1.45, 6.58, 36.63], [4.28, 3.37, 36.46], [3.46, 9.22, 36.07], [3.84, 1.58, 35.81], [2.62, 8.15, 35.46], [0.81, 1.54, 34.98], [3.97, 10.08, 35.0], [1.6, 5.18, 34.13], [3.17, 2.55, 34.18], [0.27, 7.11, 33.6], [1.47, 2.52, 33.36], [1.12, 6.03, 33.04], [1.93, 0.79, 32.62], [3.71, 8.59, 32.38], [0.62, 9.59, 32.38], [2.21, 6.58, 32.23], [0.26, 5.14, 32.16], [2.66, 3.31, 31.57], [4.46, 1.69, 31.52], [2.97, 9.87, 31.02], [1.34, -0.16, 31.06], [4.33, 7.66, 30.85], [3.49, 2.44, 30.68], [4.27, 5.77, 30.22], [2.61, 1.47, 29.97], [1.17, 5.89, 29.48], [4.18, 3.29, 29.7]], "largest_force_eV_per_A": 0.167}, "run_times": ["structure search with the learned potential PET-MAD and D3 (144 atoms): 605 s on 16 vCPUs (AMD EPYC).", "r²SCAN+rVV10 potentials and edges of a bulk crystal in our DFT code, 2 runs (8 to 20 atoms): 3 to 8 s each on 16 vCPUs (AMD EPYC).", "HSE06 band edges of a bulk crystal in our DFT code, 2 runs (8 to 20 atoms): 5 to 12 s each on 16 vCPUs (AMD EPYC, Intel Xeon).", "r²SCAN+rVV10 relaxation of a slab in our DFT code, 3 runs (64 to 144 atoms): 81 to 1,373 s each on 16 vCPUs (AMD EPYC).", "r²SCAN+rVV10 single point of a slab in our DFT code, 3 runs (64 to 144 atoms): 79 to 174 s each on 16 vCPUs (AMD EPYC, Intel Xeon)."]}